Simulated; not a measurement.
{"property": "how strain changes a point defect's energies", "host": "monoclinic ZrO2", "formula": "ZrO2", "defect": "F on a site of O paired with Ge on a site of Zr", "symbol": "F_O–Ge_Zr", "method": "Plane-wave PAW DFT, in a supercell of 144 sites with one k-point away from Γ, Gaussian smearing of 0.01 eV and no symmetry, at 0 K and without vibrations, dispersion or spin–orbit coupling. Each charge starts from its own lowest site, structure and spin, which a search of many sites, rebonded shapes and random moves had found in r²SCAN and HSE06, without strain and with an older build. HSE06 relaxed the atoms to 0.005 eV/Å without strain, and to 0.01 at each strain of the series. DD-r²SCAN and r²SCAN each moved the atoms again, without strain. Each method has its own lattice and elastic constants, and its cutoff's middle is 510 eV in HSE06, 570 eV in DD-r²SCAN and 570 eV in r²SCAN. DD-r²SCAN is a dielectric-dependent global hybrid on r²SCAN, whose 20.6% of exact exchange is the inverse of r²SCAN's optical permittivity. Each relaxed cell was searched for lower electronic states. A strained one starts from the unstrained structure and magnetic order, so another form may come lower under strain. Dipoles come from the stress less the perfect supercell's, averaged over the defect's own symmetry. Charged formation energies have Kumagai and Oba's correction, with r²SCAN's static permittivity and its slope in the strain. Their dipoles take the band edge's own slope, in place of the program's estimated offset.", "known_error": "Against measurements, and as a share of their mean size, HSE06 missed the volumes of 12 dopants in Si, Ge, GaAs and diamond by 20% on average, the pressure shifts of 16 levels in Si, Ge, GaAs and InP by 19%, and the traceless dipoles of 6 defects in Si and diamond by 26%, with every clear sign right. Most of those levels' shifts are largely the band's own. No other host was checked, and so no oxide or nitride.", "definitions": "Strain and stress are positive in tension. The conventional cell's a lies along x and its b in the plane of x and y, and tensors are listed as xx, yy, zz, yz, xz and xy. The elastic dipole is minus the formation energy's slope in the strain, with the atoms' chemical potentials fixed. The relaxation volume is that energy's slope in the pressure, where 1 Å³ is 6.24 meV/GPa. It's the crystal's change of volume at a fixed number of sites. An atom's listed neighbours are only its nearest, and may leave out bonds that are over about a tenth longer. A charged defect's values depend on where its electrons go, and have the Fermi level tied to the valence band's top unless they name the conduction band. Where a strain splits either edge, dipoles and slopes take its mean, while the series takes the highest valence state and the lowest conduction one. Under biaxial strain the crystal is a film on the named plane with a free face, and under uniaxial stress a bar along the named direction with free sides, both by linear elasticity. The values hold only for the printed form and its copies under the host's symmetry. Any form on an unlike site or along an unlike bond wasn't strained, though it can lie close in energy and have slopes of the other sign.", "notes": [], "host_crystal": {"space_group": "P2_1/c", "a_b_c_Å": {"HSE06": [5.15, 5.197, 5.323], "DD-r²SCAN": [5.135, 5.199, 5.305], "r²SCAN": [5.153, 5.225, 5.33]}, "β_in_HSE06_degrees": 99.6, "volume_per_atom_Å3": {"HSE06": 11.71, "DD-r²SCAN": 11.65, "r²SCAN": 11.8}, "bulk_modulus_GPa": {"HSE06": 203, "DD-r²SCAN": 185, "r²SCAN": 176}, "elastic_constants_in_HSE06_GPa": {"C11": 344, "C12": 177, "C13": 107, "C15": 45, "C22": 393, "C23": 170, "C25": -6, "C33": 293, "C35": 1, "C44": 87, "C46": -10, "C55": 92, "C66": 130}, "band_gap_eV": {"HSE06": 5.3, "DD-r²SCAN": 6.02, "r²SCAN": 4.15}, "gap_under_pressure_meV_per_GPa": {"HSE06": -3.6, "DD-r²SCAN": 1.9, "r²SCAN": 0.8}, "dipole_to_add_per_unit_charge_for_the_conduction_band_in_HSE06_eV": [0.1, 3.7, -3.5, 0.0, -2.1, 0.0]}, "states": [{"charge": 1, "net_spin_μB": 0, "structure_in_HSE06": {"point_group_within_0.1_Å": "1", "in_words": "One Ge has 5 O at 1.83 to 1.92 Å, and lies 0.51 Å from a site of Zr, which in the perfect crystal has 7 neighbours at a mean 2.15 Å. One F has 2 Zr at 2.18 to 2.25 Å, 1 Ge at 2.42 Å and 1 O at 2.58 Å, and lies on a site of O, which in the perfect crystal has 3 neighbours at a mean 2.08 Å. The host's other largest moves are O by 0.36 Å and O by 0.32 Å.", "nearest_atoms_Å": ["Ge 0.60 0.91 -0.53", "F -0.61 -0.88 0.56", "O -1.06 1.68 -0.48", "O 1.61 2.15 -1.46", "O 1.24 1.78 1.02", "O -0.18 -0.02 -1.99", "O 1.97 -0.36 -0.96", "Zr -2.42 -2.06 0.26", "Zr 0.14 -1.62 2.55", "O -1.59 -2.70 2.10", "O 1.75 -0.69 1.71"]}, "Bader_charges_and_volumes_in_HSE06": "Ge +2.55 e and 6.8 Å³; F -0.81 e and 12.5 Å³; the perfect host's O -1.36 e and 12.7 Å³; the perfect host's Zr +2.73 e and 9.8 Å³", "elastic_dipole_eV": {"HSE06": [-5.6, -4.8, 4.3, -4.9, 1.2, -0.4], "DD-r²SCAN": [-6.6, -6.2, 3.1, -5.1, 1.3, -0.5], "r²SCAN": [-5.7, -5.3, 3.1, -4.7, 1.2, -0.6]}, "relaxation_volume_Å3": {"HSE06": -0.8, "DD-r²SCAN": -1.3, "r²SCAN": -1.0}, "relaxation_volume_with_the_Fermi_level_at_the_conduction_band_Å3": {"HSE06": -1.4, "DD-r²SCAN": -1.0, "r²SCAN": -0.9}, "slopes_of_the_formation_energy": {"meV_per_%_of_biaxial_strain": {"(0 0 1)": {"HSE06": 149, "DD-r²SCAN": 163, "r²SCAN": 146}}, "meV_per_%_of_strain_under_uniaxial_stress": {"[1 0 0]": {"HSE06": 48, "DD-r²SCAN": 47, "r²SCAN": 43}}}}, {"charge": -1, "net_spin_μB": 0, "structure_in_HSE06": {"point_group_within_0.1_Å": "1", "in_words": "One Ge has 3 O at 1.93 to 2.12 Å, and lies 0.33 Å from a site of Zr, which in the perfect crystal has 7 neighbours at a mean 2.15 Å. One F has 2 Zr at 2.07 to 2.20 Å, 1 Ge at 2.38 Å and 1 O at 2.46 Å, and lies on a site of O, which in the perfect crystal has 3 neighbours at a mean 2.08 Å.", "nearest_atoms_Å": ["Ge 0.59 0.93 -0.47", "F -0.60 -0.90 0.50", "O -1.07 1.89 -0.65", "O -0.08 0.06 -2.19", "Zr -2.34 -1.97 0.17", "O 1.82 2.31 -1.51", "Zr 0.28 -1.48 2.43", "O -1.49 -2.58 2.05"]}, "Bader_charges_and_volumes_in_HSE06": "Ge +1.48 e and 12.7 Å³; F -0.81 e and 12.0 Å³", "elastic_dipole_eV": {"HSE06": [11.8, 7.1, 8.5, -1.7, 0.4, 2.3], "DD-r²SCAN": [12.4, 7.0, 10.3, -1.7, 0.2, 2.3], "r²SCAN": [11.6, 6.4, 9.3, -1.6, 0.3, 2.1]}, "relaxation_volume_Å3": {"HSE06": 7.5, "DD-r²SCAN": 9.6, "r²SCAN": 9.2}, "relaxation_volume_with_the_Fermi_level_at_the_conduction_band_Å3": {"HSE06": 8.1, "DD-r²SCAN": 9.3, "r²SCAN": 9.1}, "slopes_of_the_formation_energy": {"meV_per_%_of_biaxial_strain": {"(0 0 1)": {"HSE06": -107, "DD-r²SCAN": -89, "r²SCAN": -85}}, "meV_per_%_of_strain_under_uniaxial_stress": {"[1 0 0]": {"HSE06": -76, "DD-r²SCAN": -88, "r²SCAN": -82}}}}], "levels": [{"transition": "(+1/-1)", "above_the_valence_band_eV": {"HSE06": 3.56, "DD-r²SCAN": 4.04, "r²SCAN": 2.78}, "growth_of_its_distance_from_the_valence_band_meV_per_GPa": {"HSE06": 26, "DD-r²SCAN": 34, "r²SCAN": 32}, "growth_of_its_distance_from_the_conduction_band_meV_per_GPa": {"HSE06": -30, "DD-r²SCAN": -32, "r²SCAN": -31}}], "agreement_of_the_methods": "Each of the defect's volumes and slopes has 3 methods. Of the 10 that aren't close to zero, they agree on every sign, and their range is a median 17% of the largest size. They agree on the order of the charges' volumes.", "series_in_HSE06": {"hydrostatic_pressure": {"volume_change_%": [-1.5, 0.0, 1.5], "pressure_GPa": [2.91, 0.0, -3.05], "band_gap_eV": [5.294, 5.296, 5.311], "charge_+1": {"change_in_formation_energy_meV": [-24, 0, 0], "the_same_at_the_conduction_band_meV": [-26, 0, 15], "mean_distance_from_Ge_to_its_5_nearest_O_Å": [1.875, 1.876, 1.877], "mean_distance_from_F_to_its_2_nearest_Zr_Å": [2.221, 2.214, 2.207]}, "charge_-1": {"change_in_formation_energy_meV": [153, 0, -137], "mean_distance_from_Ge_to_its_3_nearest_O_Å": [2.032, 2.032, 2.036], "mean_distance_from_F_to_its_2_nearest_Zr_Å": [2.132, 2.137, 2.143]}, "(+1/-1)_above_the_valence_band_eV": [3.646, 3.557, 3.488]}, "biaxial_strain_on_(0 0 1)": {"strain_%": [-2.0, -1.0, 0.0, 1.0, 2.0], "stress_GPa": [-8.19, -4.09, 0.0, 3.97, 7.74], "volume_change_per_unit_strain": 1.05, "band_gap_eV": [5.553, 5.396, 5.296, 5.226, 5.17], "rise_of_the_valence_top_beyond_its_mean_slope_meV": [-42, -12, 0, -10, -36], "charge_+1": {"change_in_formation_energy_meV": [-424, -183, 0, 118, 180], "the_same_at_the_conduction_band_meV": [-167, -83, 0, 48, 54], "mean_distance_from_Ge_to_its_5_nearest_O_Å": [1.872, 1.874, 1.876, 1.878, 1.881], "mean_distance_from_F_to_its_2_nearest_Zr_Å": [2.275, 2.242, 2.214, 2.193, 2.18]}, "charge_-1": {"change_in_formation_energy_meV": [210, 108, 0, -109, -224], "mean_distance_from_Ge_to_its_3_nearest_O_Å": [2.007, 2.019, 2.032, 2.044, 2.056], "mean_distance_from_F_to_its_2_nearest_Zr_Å": [2.134, 2.134, 2.137, 2.14, 2.144]}, "(+1/-1)_above_the_valence_band_eV": [3.874, 3.702, 3.557, 3.443, 3.355]}, "uniaxial_stress_along_[1 0 0]": {"strain_%": [-1.0, 0.0, 1.0], "stress_GPa": [-2.3, 0.0, 2.43], "volume_change_per_unit_strain": 0.47, "band_gap_eV": [5.296, 5.296, 5.285], "charge_+1": {"change_in_formation_energy_meV": [-47, 0, 45], "the_same_at_the_conduction_band_meV": [-47, 0, 34], "mean_distance_from_Ge_to_its_5_nearest_O_Å": [1.875, 1.876, 1.876], "mean_distance_from_F_to_its_2_nearest_Zr_Å": [2.219, 2.214, 2.208]}, "charge_-1": {"change_in_formation_energy_meV": [75, 0, -78], "mean_distance_from_Ge_to_its_3_nearest_O_Å": [2.032, 2.032, 2.033], "mean_distance_from_F_to_its_2_nearest_Zr_Å": [2.136, 2.137, 2.138]}, "(+1/-1)_above_the_valence_band_eV": [3.618, 3.557, 3.496]}}, "run_times": ["HSE06 relaxation and search for lower states of the perfect supercell, in the DFT code (144 atoms): 37 s on one H200.", "HSE06 relaxation and search for lower states, in the DFT code, 2 runs (144 atoms): 33 to 34 s each on one H100.", "HSE06 relaxations and searches for lower states under strain of the perfect supercell, in the DFT code, 2 runs (144 atoms): 54 to 107 s each on one H100.", "HSE06 relaxations and searches for lower states under strain of the perfect supercell, in the DFT code (144 atoms): 51 s on one H200.", "HSE06 relaxations and searches for lower states under strain, in the DFT code, 2 runs (144 atoms): 211 to 218 s each on one H100.", "DD-r²SCAN relaxation and search for lower states of the perfect supercell, in the DFT code (144 atoms): 49 s on one H200.", "DD-r²SCAN relaxation and search for lower states, in the DFT code, 2 runs (144 atoms): 44 to 46 s each on one H100.", "r²SCAN relaxation and search for lower states of the perfect supercell, in the DFT code (144 atoms): 147 s on 8 vCPUs (AMD EPYC).", "r²SCAN relaxation and search for lower states, in the DFT code, 2 runs (144 atoms): 244 to 437 s each on 8 vCPUs (Intel Xeon)."]}